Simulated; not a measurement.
{"reaction": "RhCp(CO)2 + N2H4 → Rh(NH2NH)(CO)2 + CpH", "what": "Protolysis in the gas: the NH2NH of N2H4 takes the place of Cp on Rh, and that leaves with its H.", "abbreviations": {"CpH": "cyclopentadiene, C5H6", "Cp": "cyclopentadienyl, C5H5"}, "about": "One reaction of two uncharged molecules in the gas. The first is a precursor for atomic layer or chemical vapour deposition, a fragment of one or the product of its earlier exchanges, and the other a co-reactant, etchant, by-product or radical that it may meet. Such reactions run where doses overlap, and are only analogues of those on a surface. The reaction was listed by rule, so the same pair may react faster in another way, and its molecules may never have been made. Each is taken as a monomer, though some, such as BH3 and many of Al's, dimerise. Formulas show which atoms are joined, and no multiple bonds.", "method": {"program": "PySCF 2.15.1, in Gaussian basis sets with density fitting. Elements beyond Kr have scalar-relativistic core potentials, and lighter ones no relativity.", "search": "The learned potential OrbMol-v2 searched each molecule's shapes, conformers and spins. It sought the path from random guesses with the bonds half made, and by drawing the free molecules together, and followed each saddle down on both sides. Isomers of one complex are taken to interconvert freely.", "structures": "The lowest few forms of each molecule and the lowest path's saddles were relaxed in ωB97X-D3(BJ), in def2-TZVP with def2-SVP on C and H. So were that path's intermediates, and the reactants' complex and the deepest one where the potential binds them by over 34 kJ/mol, in one whole spin. That functional also gave the harmonic vibrations (by finite differences), the dipoles, the Mayer bond orders and the Hirshfeld charges, whose free atoms are spherical, spin-restricted Hartree–Fock ones.", "energies": "Single points on those structures in def2-TZVPD, with no counterpoise correction. ωB97M-V is the main method, and each molecule has the spin that is lowest in it. Open shells are unrestricted, and so is a singlet saddle, pair's complex or molecule with a partly filled d shell, where ωB97X-D3(BJ) finds that lower. Those states were tested for stability only in that functional, from which the others start. The d⁰ molecules of Cr, Ru and Os were tested too, unless a doubt says otherwise, but are taken as open shells only where all four functionals prefer that by 8 kJ/mol or more, since exact exchange favours it. Other singlet molecules are restricted and untested. r²SCAN has no exact exchange, and usually puts barriers too low. Spin–orbit coupling is left out, but for the levels of free O, OH and halogen atoms, which are from separate first-order PBE0 runs in our DFT code.", "CCSD(T)": "On restricted Hartree–Fock orbitals with a frozen core, in def2-TZVPP, plus MP2's change on going to def2-QZVPP. It isn't extrapolated to a complete basis. Transition metals' outer s and p shells, and the d shells of Ga to Br and In to I, are correlated in these valence bases with no counterpoise correction, which overbinds their saddles and complexes (by up to 26 kJ/mol, or 39%, in a few tests in MP2).", "thermal_terms": "Ideal gases at 1 bar, of rigid rotors with unscaled harmonic vibrations, each in one conformer. The entropy of modes under about 100 cm⁻¹ is damped by Grimme's formula. All the methods share these terms.", "rates": "Transition-state theory from the free reactants over each saddle, with Eckart's tunnelling. That is in series with their meeting, as hard spheres 5 Å across, and with the products' parting, by detailed balance with such a meeting (or for a single product, with its falling apart at kT/h). They're forward rates, in the limit of high pressure, with any complex in a steady state. An error of 10 kJ/mol changes one eightfold at 300 °C. The shared entropies' error can be tenfold too, and isn't in the spread."}, "known_errors": ["Against measurements on small molecules, ωB97M-V missed three of our five marks. Its reaction enthalpies are off by 7 kJ/mol on average (8%) in 27 cases with no transition metal, which passed, and by 20 (24%) in 14 with one, which missed. Its 16 rates of abstraction are off threefold on average, which passed. Its 12 other rates are off twentyfold, and their changes between like cases by 106%, which missed. The worst are its only two of transition metals: Ti(NMe2)4 with NH3 is ten million times too slow, for no known reason, and Fe(CO)4 with H2, which changes spin, 20,000 times too fast. Its 20 activation energies are off by 7 kJ/mol (42%), which missed. In that order CCSD(T), which lacks that Ti case, is off by 6%, 16%, elevenfold, eightfold and 21%. Four more cases have no calculated rate. Nearly all the rates are of silanes and germanes, and none is of Mo, W, Ru, Rh or Ir, nor of an exchange between centres, a silylation, an addition to an oxo or a transfer of O.", "In 47 random cases with a rate, most of them small, a separate search from other random starts gave one over ten times higher in 1 (2%), by 300,000 times, and over ten times lower in 2.", "DFT refines only the potential's lowest saddle for a stage, unless that fails. "], "molecules": {"RhCp(CO)2": {"spin": "singlet", "reacting_bonds": ["Rh–C 2.23 Å, order 0.39; summed over that group's 5 donor atoms, 1.68"], "charges_e": ["Rh +0.21"], "dipole_D": 2.34, "symmetry_number": 1}, "N2H4": {"spin": "singlet", "reacting_bonds": ["H–N 1.02 Å, order 0.99"], "dipole_D": 2.04, "symmetry_number": 2}, "Rh(NH2NH)(CO)2": {"spin": "singlet", "reacting_bonds": ["Rh–N 2.01 Å, order 0.72; summed over that group's 2 donor atoms, 1.17"], "charges_e": ["Rh +0.15"], "dipole_D": 3.92, "symmetry_number": 1}, "CpH": {"spin": "singlet", "reacting_bonds": ["H–C 1.11 Å, order 0.92"], "dipole_D": 0.49, "symmetry_number": 2}}, "reaction_enthalpy_at_298_K_kJ_mol": {"ωB97M-V": 93.4, "PW6B95-D3(BJ)": 93.1, "PBE0-D3(BJ)": 89.3, "r²SCAN-D4": 78.1, "CCSD(T)": 95.1, "range": "17.0 kJ/mol, 19% of their mean size", "signs": "agree"}, "of_which_zero_point_kJ_mol": -1.7, "reaction_entropy_at_298_K_J_mol_K": 6.6, "ωB97M-V_reaction_free_energy_at_1_bar_kJ_mol": {"100 °C": 90.8, "200 °C": 89.8, "300 °C": 88.8, "400 °C": 87.8}, "paths": [{"whole_spin": "singlet", "tries": 280, "path": "The lowest found. A lower one may exist.", "stages": [{"imaginary_mode_cm-1": "219i", "enthalpy_over_the_free_reactants_at_298_K_kJ_mol": {"ωB97M-V": 126.2, "PW6B95-D3(BJ)": 128.8, "PBE0-D3(BJ)": 113.8, "r²SCAN-D4": 95.7, "range": "33.1 kJ/mol, 29% of their mean size", "signs": "agree"}, "of_which_zero_point_kJ_mol": -5.6, "entropy_at_298_K_J_mol_K": -163.8, "parting": ["Rh–C 2.40 Å, order 0.28; summed over that group's 5 donor atoms, 0.58", "H–N 1.74 Å, order 0.12"], "forming": ["Rh–N 2.06 Å, order 0.64; summed over that group's 2 donor atoms, 0.67", "H–C 1.16 Å, order 0.76"], "charge_on_the_first_reactants_atoms_e": 0.12, "structure_Å": "Rh 0.00 0.00 0.00; C -1.52 1.29 2.37; H -2.59 1.39 2.22; C -0.64 2.27 2.67; H -0.87 3.33 2.80; C 0.75 1.72 2.67; H 1.46 2.05 3.44; C 0.56 0.27 2.48; H 1.34 -0.49 2.61; C -0.79 0.02 2.27; H -1.26 -0.96 2.32; C -0.78 -1.72 0.00; O -1.23 -2.77 -0.04; C 0.25 -0.01 -1.84; O 0.40 0.01 -2.97; N 0.05 2.75 -0.88; H 0.51 3.66 -0.89; H -0.80 2.89 -0.33; N 0.88 1.86 -0.08; H 1.75 1.80 -0.59; H 1.12 2.08 1.63"}], "lowest_complexes_found": [{"what": "the products' complex", "enthalpy_over_the_free_reactants_at_298_K_kJ_mol": {"ωB97M-V": 67.5, "PW6B95-D3(BJ)": 68.0, "PBE0-D3(BJ)": 59.1, "r²SCAN-D4": 48.0, "range": "20.0 kJ/mol, 33% of their mean size", "signs": "agree"}, "entropy_at_298_K_J_mol_K": -144.0, "parting": ["Rh–C 3.62 Å, order 0.00", "H–N 3.43 Å, order 0.00"], "forming": ["Rh–N 2.01 Å, order 0.74; summed over that group's 2 donor atoms, 1.22", "H–C 1.11 Å, order 0.89"], "charge_on_the_first_reactants_atoms_e": 0.02}]}], "rates": {"°C": [100, 200, 300, 400], "log10_rate_constant_cm3_per_molecule_and_s": {"ωB97M-V": [-32.7, -28.9, -26.3, -24.5], "PW6B95-D3(BJ)": [-33.1, -29.1, -26.6, -24.7], "PBE0-D3(BJ)": [-31.0, -27.5, -25.2, -23.6], "r²SCAN-D4": [-28.4, -25.5, -23.6, -22.2], "range": [4.7, 3.6, 3.0, 2.5]}, "ωB97M-V_log10_chance_per_collision": [-23.3, -19.5, -17.0, -15.3], "ωB97M-V_limited_at_300_°C_by": "a saddle", "ωB97M-V_tunnelling_factor_at_the_highest_saddle": [1.0, 1.0, 1.0, 1.0]}, "run_times": ["search over shapes, conformers and spins, with the learned potential OrbMol-v2, 4 runs (6 to 15 atoms): 16 to 73 s each on 4 vCPUs (AMD EPYC, Intel Xeon).", "ωB97X-D3(BJ) relaxations and vibrations, and single points in four functionals, in PySCF, 2 runs (10 to 15 atoms): 498 to 1,182 s each on 8 vCPUs (AMD EPYC).", "ωB97X-D3(BJ) relaxations and vibrations, and single points in four functionals, in PySCF, 2 runs (6 to 11 atoms): 35 to 154 s each on 4 vCPUs (AMD EPYC).", "search for a reaction's path, with the learned potential OrbMol-v2, 3 runs (21 atoms): 1,166 to 1,357 s each on 16 vCPUs (AMD EPYC).", "ωB97X-D3(BJ) saddle search and vibrations, and single points in four functionals, in PySCF (21 atoms): 2,075 s on 16 vCPUs (Intel Xeon).", "ωB97X-D3(BJ) relaxation of a complex, its vibrations, and single points in four functionals, in PySCF (21 atoms): 2,664 s on 16 vCPUs (Intel Xeon).", "CCSD(T) in a triple-zeta basis, and MP2 in that and a quadruple-zeta one, in PySCF (15 atoms): 4,717 s on 32 vCPUs (Intel Xeon).", "CCSD(T) in a triple-zeta basis, and MP2 in that and a quadruple-zeta one, in PySCF (6 atoms): 22 s on 4 vCPUs (AMD EPYC).", "CCSD(T) in a triple-zeta basis, and MP2 in that and a quadruple-zeta one, in PySCF (10 atoms): 1,053 s on 16 vCPUs (AMD EPYC).", "CCSD(T) in a triple-zeta basis, and MP2 in that and a quadruple-zeta one, in PySCF (11 atoms): 295 s on 8 vCPUs (AMD EPYC)."]}